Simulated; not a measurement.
{"material": "I222 Ag₂BaSnS₄(001) on Fm-3m PbSe(100)", "family": "junctions of semiconductors and insulators", "design": {"substrate": "PbSe", "film": "Ag2BaSnS4", "fit": 1}, "method": "One abrupt interface between two stoichiometric slabs in vacuum, at 0 K, with the film strained to the substrate. Indices are on the axes of each space group's standard setting. Each crystal was relaxed beforehand in r²SCAN+rVV10 in VASP. The learned potential PET-MAD ranked its faces and endings, and with D3 chose the arrangement, and but for magnetic metals and some other magnets set the film's thinning and inner displacements and each slab's far face, which DFT holds as they are. r²SCAN+rVV10 in our DFT code (PAW, 480 eV, dipole correction) relaxed up to 6 Å on each side of the interface, and the same atoms of each slab alone, for up to three pairs of endings. The values are those of the pair with the highest work of separation less the cost of its two cuts, which is the potential's less what the bare slabs gain in DFT. Band edges are those of the unstrained bulk crystals in HSE06, plus any spin–orbit shift, lined up by the atoms' potentials in each slab's middle, and followed to the interface along any field there. The spin–orbit shifts of PbSe are HSE06's own, on that build. They're how far the whole zone's edges move, against the mean potential, when the coupling is turned on. The spin–orbit shifts of Ag₂BaSnS₄ are from r²SCAN in VASP.", "check_against_measurements": {"summary": "The valence offsets were compared with published measurements on 103 pairs, whatever face was measured, and the conduction offsets on 40, many of them derived from measured gaps. They were 0.91 and 0.93 eV off (root mean square). Half of the valence offsets were within 0.38 eV, but 19 missed by over 1 eV, and the worst by 3.9 eV. Sorted afterwards, those with a face that is said to be made neutral by a partly filled plane, or with a warning of a field, did no better than predicting no change, and those with a gap of over 6 eV were about 1.2 eV off. The work and the dipole are unchecked. About a fifth of the library was added after this comparison: most of its magnets, ordered alloys and semimetals, every crystal of over 24 atoms, and those with Pr, Nd or a noble gas.", "properties": {"valence offset": {"bar": "missed, with a mean error in a change of 0.92 eV, against a bar of 0.35 and 1.76 for predicting no change", "least_change_taken_as_resolved": "0.95 eV"}, "conduction offset": {"bar": "missed, with a mean error in a change of 0.70 eV, against a bar of 0.35 and 1.42 for predicting no change", "least_change_taken_as_resolved": "0.95 eV"}}}, "known_limit": "Our DFT code often warns that a k-mesh, which is shifted off Γ, lacks the crystal's symmetry. For 107 bulk crystals with that warning, the HSE06 gaps were within 0.1 eV of VASP's. Its effect on the slabs is untested.", "warnings": ["Nothing tests how far the two crystals would react in time, or whether this interface could be grown. Other faces, endings or oxygen contents can give very different values."], "caution": "Some of these results are doubtful; see the notes after them.", "substrate": {"formula": "PbSe", "space_group": "Fm-3m", "lattice_lengths_A": [6.145, 6.145, 6.145], "face": "(100)", "cells_in_the_ending": 1, "outer_planes_before_relaxing": "PbSe, PbSe at 3.1 Å", "on_the_relaxed_bare_face": "each element's outermost atom lies at a depth of 0.0 Å for Se and 0.1 Å for Pb", "hse06_gap_eV": 0.15, "r2scan_rvv10_gap_without_spin_orbit_coupling_eV": 0.57, "spin_orbit_coupling_included": true, "bare_ionisation_energy_eV": 4.53, "bare_electron_affinity_eV": 4.37}, "film": {"formula": "Ag2BaSnS4", "space_group": "I222", "lattice_lengths_A": [6.845, 7.15, 8.089], "face": "(001)", "cells_in_the_ending": 1, "outer_planes_before_relaxing": "AgS₂, BaSn at 1.5 Å, AgS₂ at 3.0 Å", "on_the_relaxed_bare_face": "each element's outermost atom lies at a depth of 0.0 Å for S, 0.1 Å for Ag, 1.3 Å for Sn and 1.6 Å for Ba", "note": "The lattice lengths are the unstrained crystal's, and the bare levels the strained film's.", "hse06_gap_eV": 1.32, "r2scan_rvv10_gap_without_spin_orbit_coupling_eV": 0.72, "spin_orbit_coupling_included": true, "bare_ionisation_energy_eV": 5.19, "bare_electron_affinity_eV": 3.87}, "fit": "2 cells of Ag₂BaSnS₄(001) on 5 of PbSe(100), with [1-10] along [01-3], in 94.4 Å² and 176 atoms; the film is strained by +0.4% and −3.9% in the plane and +2.2% along its normal", "values": {"valence_offset_eV": -0.47, "conduction_offset_eV": 0.7, "work_of_separation_J_per_m2": 0.36, "shortest_distance_across_A": 2.97, "interface_dipole_eV": 0.19, "alignment": "straddling (type I), with the lower conduction edge in PbSe and the higher valence edge in PbSe"}, "standard_errors": {}, "definitions": {"valence_offset_eV": "The film's valence edge less the substrate's.", "conduction_offset_eV": "The film's conduction edge less the substrate's.", "work_of_separation_J_per_m2": "The energy to part the interface into two relaxed slabs, with the film still strained.", "shortest_distance_across_A": "The shortest distance between an atom of the substrate and one of the film.", "interface_dipole_eV": "How far joining raises the film's levels against the substrate's, from where a common vacuum level puts them."}, "search": ["the learned potential PET-MAD, with D3's dispersion, relaxed 32 placings, and has a work of separation of 0.37 J/m² for this one", "PbSe ends, before relaxing and in one cell of its face, in PbSe, PbSe at 3.1 Å", "Ag₂BaSnS₄ ends, before relaxing and in one cell of its face, in AgS₂, BaSn at 1.5 Å, AgS₂ at 3.0 Å", "Ag₂BaSnS₄ is chiral, and the search may have laid it in either hand"], "other_endings": [], "bonding": "shortest distance across 2.97 Å (Ag–Se, the film's atom first); contacts within 1.17 times their covalent radii and 0.7 Å of both atoms' shortest: Ag–Se 2.1 per nm² at 2.97–3.05 Å, Ag–Pb 2.1 per nm² at 3.30–3.35 Å", "structure": {"cell_A": [[4.345, 8.69, 0.0], [-8.69, 4.345, 0.0], [0.0, 0.0, 61.44]], "symbols": "Pb Se Pb Se Pb Se Pb Se Pb Se Pb Se Pb Se Pb Se Pb Se Pb Se Pb Se Pb Se Pb Se Pb Se Pb Se Pb Se Pb Se Pb Se Pb Se Pb Se Pb Se Pb Se Pb Se Pb Se Pb Se Pb Se Pb Se Pb Se Pb Se Pb Se Pb Se Pb Se Pb Se Pb Se Pb Se Pb Se Pb Se Pb Se Pb Se Pb Se Ag S S Ba Sn S S Ag Ag S S Ba Sn S S Ag Ag S S Ba Sn S S Ag Ag S S Ba Sn S S Ag Ag S S Ba Sn S S Ag Ag S S Ba Sn S S Ag Ag S S Ba Sn S S Ag Ag S S Ba Sn S S Ag Ag S S Ba Sn S S Ag Ag S S Ba Sn S S Ag Ag S S Ba Sn S S Ag Ag S S Ba Sn S S Ag", "substrate_atoms": 80, "positions_from_the_learned_potential_A": [[-2.18, 6.52, 6.78], [-4.35, 4.34, 6.76], [-4.35, 4.34, 9.66], [-2.18, 6.51, 9.66], [-2.17, 6.52, 12.86], [-4.35, 4.35, 12.86], [-4.35, 4.35, 15.94], [-2.17, 6.52, 15.94], [-2.17, 6.52, 19.01], [-4.35, 4.35, 19.01], [-4.35, 4.35, 22.08], [-2.17, 6.52, 22.08], [-2.17, 6.49, 25.27], [-4.35, 4.35, 25.33], [-4.42, 4.29, 28.36], [-2.13, 6.57, 28.13], [-2.18, 10.86, 6.78], [-4.35, 8.68, 6.76], [-4.35, 8.69, 9.66], [-2.18, 10.86, 9.66], [-2.17, 10.86, 12.86], [-4.35, 8.69, 12.86], [-4.35, 8.69, 15.94], [-2.17, 10.86, 15.94], [-2.17, 10.86, 19.01], [-4.35, 8.69, 19.01], [-4.35, 8.69, 22.08], [-2.17, 10.86, 22.08], [-2.18, 10.9, 25.26], [-4.35, 8.68, 25.24], [-4.35, 8.67, 28.13], [-2.21, 10.83, 28.12], [-6.52, 6.52, 6.78], [-4.35, 13.03, 6.76], [4.34, 8.69, 9.66], [-6.52, 6.51, 9.66], [-6.52, 6.52, 12.86], [0.0, 0.0, 12.86], [0.0, 0.0, 15.94], [-6.52, 6.52, 15.94], [-6.52, 6.52, 19.01], [0.0, 0.0, 19.01], [0.0, 0.0, 22.08], [-6.52, 6.52, 22.08], [-6.53, 6.49, 25.33], [-0.01, 0.02, 25.25], [4.27, 8.63, 28.25], [-6.55, 6.51, 28.29], [2.17, 6.52, 6.78], [-0.0, 4.34, 6.76], [-0.0, 4.34, 9.66], [2.17, 6.51, 9.66], [2.17, 6.52, 12.86], [0.0, 4.35, 12.86], [0.0, 4.35, 15.94], [2.17, 6.52, 15.94], [2.17, 6.52, 19.01], [0.0, 4.35, 19.01], [0.0, 4.35, 22.08], [2.17, 6.52, 22.08], [2.18, 6.53, 25.21], [0.02, 4.35, 25.24], [0.04, 4.42, 28.22], [2.19, 6.54, 28.05], [-2.18, 2.17, 6.78], [-0.0, 8.68, 6.76], [-0.0, 8.69, 9.66], [-2.18, 2.17, 9.66], [-2.17, 2.17, 12.86], [0.0, 8.69, 12.86], [0.0, 8.69, 15.94], [-2.17, 2.17, 15.94], [-2.17, 2.17, 19.01], [0.0, 8.69, 19.01], [0.0, 8.69, 22.08], [-2.17, 2.17, 22.08], [-2.17, 2.22, 25.31], [0.01, 8.71, 25.25], [-0.02, 8.64, 28.12], [-2.13, 2.24, 28.26], [-3.31, 12.13, 54.59], [-0.43, 7.87, 54.68], [-1.83, 3.34, 54.68], [-4.39, 4.52, 53.1], [-0.05, 2.35, 53.42], [-0.94, 0.65, 51.93], [-1.33, 10.56, 51.94], [-3.3, 12.13, 51.54], [1.03, 9.96, 50.88], [-2.62, 3.67, 50.49], [0.36, 7.55, 50.49], [-2.22, 8.87, 49.13], [-4.39, 4.52, 49.13], [-5.25, 2.78, 47.74], [3.0, 8.44, 47.74], [1.05, 9.95, 47.57], [-3.3, 12.13, 46.55], [-0.47, 7.99, 46.38], [-1.79, 3.23, 46.38], [-4.39, 4.52, 44.99], [-2.22, 8.87, 45.0], [-0.91, 0.6, 43.61], [-1.34, 10.61, 43.6], [-3.3, 12.13, 43.44], [1.04, 9.95, 42.41], [-2.65, 3.64, 42.25], [0.39, 7.57, 42.25], [-2.22, 8.87, 40.86], [-4.39, 4.52, 40.86], [-5.25, 2.78, 39.48], [3.0, 8.44, 39.47], [1.05, 9.95, 39.31], [-1.13, 5.61, 38.28], [-0.47, 7.99, 38.12], [-1.79, 3.23, 38.12], [-4.39, 4.52, 36.73], [-2.22, 8.87, 36.73], [-0.94, 0.6, 35.36], [-1.33, 10.6, 35.33], [-3.33, 12.09, 35.1], [1.04, 9.94, 34.19], [-2.63, 3.68, 33.99], [0.39, 7.53, 33.85], [-2.21, 8.91, 32.7], [-4.37, 4.56, 32.57], [-5.19, 2.77, 31.18], [2.99, 8.57, 31.18], [1.11, 10.07, 30.96], [-1.14, 5.61, 54.59], [-6.95, 5.7, 54.68], [-4.0, 9.86, 54.68], [2.13, 6.69, 53.1], [-2.22, 8.87, 53.42], [-3.11, 7.17, 51.93], [0.85, 4.05, 51.94], [-1.13, 5.61, 51.54], [-5.49, 7.78, 50.88], [-4.8, 10.18, 50.49], [-6.15, 5.38, 50.49], [-0.04, 2.35, 49.13], [2.13, 6.7, 49.13], [1.26, 4.95, 47.74], [-3.52, 6.26, 47.74], [-5.47, 7.78, 47.57], [-1.13, 5.61, 46.55], [-6.99, 5.82, 46.38], [-3.96, 9.75, 46.38], [2.13, 6.69, 44.99], [-0.04, 2.35, 45.0], [-3.08, 7.12, 43.61], [0.83, 4.09, 43.6], [-1.13, 5.61, 43.44], [-5.48, 7.78, 42.41], [-4.82, 10.16, 42.25], [-6.13, 5.4, 42.25], [-0.04, 2.35, 40.86], [2.13, 6.7, 40.86], [1.26, 4.95, 39.48], [-3.52, 6.26, 39.47], [-5.47, 7.78, 39.31], [-3.3, 12.13, 38.28], [-6.99, 5.82, 38.12], [-3.96, 9.75, 38.12], [2.13, 6.69, 36.73], [-0.04, 2.35, 36.73], [-3.1, 7.14, 35.33], [0.85, 4.1, 35.35], [-1.1, 5.65, 35.11], [-5.48, 7.8, 34.24], [-4.84, 10.21, 33.85], [-6.13, 5.36, 33.99], [-0.05, 2.32, 32.79], [2.11, 6.68, 32.4], [1.2, 4.78, 31.21], [-3.55, 6.38, 31.26], [-5.57, 7.68, 31.01]], "relaxed_positions_A": [[-2.18, 6.52, 6.78], [-4.35, 4.34, 6.76], [-4.35, 4.34, 9.66], [-2.18, 6.51, 9.66], [-2.17, 6.52, 12.86], [-4.35, 4.35, 12.86], [-4.35, 4.35, 15.94], [-2.17, 6.52, 15.94], [-2.17, 6.52, 19.01], [-4.35, 4.35, 19.01], [-4.35, 4.35, 22.08], [-2.17, 6.52, 22.08], [-2.17, 6.5, 25.24], [-4.35, 4.36, 25.32], [-4.4, 4.34, 28.34], [-2.13, 6.58, 28.13], [-2.18, 10.86, 6.78], [-4.35, 8.68, 6.76], [-4.35, 8.69, 9.66], [-2.18, 10.86, 9.66], [-2.17, 10.86, 12.86], [-4.35, 8.69, 12.86], [-4.35, 8.69, 15.94], [-2.17, 10.86, 15.94], [-2.17, 10.86, 19.01], [-4.35, 8.69, 19.01], [-4.35, 8.69, 22.08], [-2.17, 10.86, 22.08], [-2.18, 10.9, 25.24], [-4.35, 8.68, 25.23], [-4.34, 8.7, 28.11], [-2.2, 10.82, 28.14], [-6.52, 6.52, 6.78], [-4.35, 13.03, 6.76], [4.34, 8.69, 9.66], [-6.52, 6.51, 9.66], [-6.52, 6.52, 12.86], [0.0, 0.0, 12.86], [0.0, 0.0, 15.94], [-6.52, 6.52, 15.94], [-6.52, 6.52, 19.01], [0.0, 0.0, 19.01], [0.0, 0.0, 22.08], [-6.52, 6.52, 22.08], [-6.53, 6.5, 25.29], [-0.01, 0.03, 25.22], [4.28, 8.65, 28.21], [-6.56, 6.51, 28.33], [2.17, 6.52, 6.78], [-0.0, 4.34, 6.76], [-0.0, 4.34, 9.66], [2.17, 6.51, 9.66], [2.17, 6.52, 12.86], [0.0, 4.35, 12.86], [0.0, 4.35, 15.94], [2.17, 6.52, 15.94], [2.17, 6.52, 19.01], [0.0, 4.35, 19.01], [0.0, 4.35, 22.08], [2.17, 6.52, 22.08], [2.18, 6.53, 25.2], [0.01, 4.35, 25.22], [0.03, 4.43, 28.19], [2.19, 6.54, 28.08], [-2.18, 2.17, 6.78], [-0.0, 8.68, 6.76], [-0.0, 8.69, 9.66], [-2.18, 2.17, 9.66], [-2.17, 2.17, 12.86], [0.0, 8.69, 12.86], [0.0, 8.69, 15.94], [-2.17, 2.17, 15.94], [-2.17, 2.17, 19.01], [0.0, 8.69, 19.01], [0.0, 8.69, 22.08], [-2.17, 2.17, 22.08], [-2.17, 2.21, 25.28], [0.01, 8.72, 25.23], [-0.02, 8.66, 28.11], [-2.13, 2.25, 28.3], [-3.31, 12.12, 54.56], [-0.44, 7.87, 54.64], [-1.83, 3.34, 54.65], [-4.4, 4.51, 53.07], [-0.05, 2.35, 53.38], [-0.94, 0.65, 51.9], [-1.33, 10.56, 51.9], [-3.31, 12.13, 51.5], [1.03, 9.95, 50.84], [-2.63, 3.66, 50.45], [0.36, 7.55, 50.45], [-2.22, 8.86, 49.09], [-4.39, 4.52, 49.09], [-5.26, 2.77, 47.7], [3.0, 8.43, 47.7], [1.04, 9.95, 47.54], [-3.31, 12.12, 46.51], [-0.48, 7.99, 46.35], [-1.79, 3.23, 46.35], [-4.39, 4.52, 44.96], [-2.22, 8.86, 44.96], [-0.91, 0.6, 43.57], [-1.35, 10.61, 43.57], [-3.3, 12.12, 43.41], [1.04, 9.95, 42.38], [-2.65, 3.64, 42.22], [0.38, 7.57, 42.22], [-2.22, 8.86, 40.83], [-4.39, 4.52, 40.83], [-5.26, 2.77, 39.44], [3.0, 8.43, 39.44], [1.04, 9.95, 39.27], [-1.13, 5.61, 38.25], [-0.48, 7.99, 38.08], [-1.79, 3.23, 38.09], [-4.39, 4.52, 36.7], [-2.22, 8.86, 36.7], [-0.94, 0.59, 35.33], [-1.34, 10.6, 35.3], [-3.32, 12.11, 35.07], [1.04, 9.92, 34.14], [-2.64, 3.65, 33.97], [0.38, 7.53, 33.83], [-2.22, 8.9, 32.63], [-4.37, 4.54, 32.55], [-5.23, 2.78, 31.17], [2.96, 8.56, 31.16], [1.1, 10.1, 30.93], [-1.14, 5.6, 54.56], [-6.96, 5.7, 54.64], [-4.0, 9.86, 54.65], [2.12, 6.69, 53.07], [-2.22, 8.86, 53.38], [-3.12, 7.17, 51.9], [0.84, 4.04, 51.9], [-1.14, 5.61, 51.5], [-5.49, 7.78, 50.84], [-4.8, 10.18, 50.45], [-6.16, 5.38, 50.45], [-0.05, 2.35, 49.09], [2.12, 6.69, 49.09], [1.26, 4.95, 47.7], [-3.52, 6.26, 47.7], [-5.48, 7.78, 47.54], [-1.13, 5.61, 46.51], [-7.0, 5.81, 46.35], [-3.96, 9.74, 46.35], [2.12, 6.69, 44.96], [-0.05, 2.35, 44.96], [-3.09, 7.12, 43.57], [0.82, 4.09, 43.57], [-1.13, 5.6, 43.41], [-5.48, 7.78, 42.38], [-4.82, 10.16, 42.22], [-6.14, 5.4, 42.22], [-0.05, 2.35, 40.83], [2.12, 6.69, 40.83], [1.26, 4.95, 39.44], [-3.52, 6.26, 39.44], [-5.48, 7.78, 39.27], [-3.31, 12.12, 38.25], [-7.0, 5.81, 38.08], [-3.96, 9.74, 38.09], [2.12, 6.69, 36.7], [-0.05, 2.35, 36.7], [-3.1, 7.13, 35.3], [0.84, 4.09, 35.32], [-1.12, 5.62, 35.07], [-5.48, 7.8, 34.17], [-4.83, 10.2, 33.84], [-6.14, 5.38, 33.97], [-0.05, 2.31, 32.71], [2.11, 6.67, 32.39], [1.24, 4.76, 31.2], [-3.52, 6.33, 31.22], [-5.55, 7.63, 30.98]], "largest_force_eV_per_A": 0.069}, "notes_on_the_results": {"warnings": ["Spin–orbit coupling may close or invert PbSe's gap, so its edges may be out by a few tenths of an eV.", "The comparison with measurements had no search of the whole zone, and took every spin–orbit shift from r²SCAN, so it doesn't test how the edges of PbSe are found here."]}, "run_times": ["structure search with the learned potential PET-MAD and D3 (176 atoms): 225 s on 16 vCPUs (AMD EPYC).", "r²SCAN+rVV10 potentials and edges of a bulk crystal in our DFT code, 2 runs (2 to 8 atoms): 4 to 7 s each on 16 vCPUs (AMD EPYC).", "HSE06 band edges of a bulk crystal in our DFT code, 2 runs (2 to 8 atoms): 6 to 9 s each on 16 vCPUs (AMD EPYC).", "r²SCAN+rVV10 relaxation of a slab in our DFT code, 3 runs (80 to 176 atoms): 41 to 545 s each on 16 vCPUs (AMD EPYC).", "r²SCAN+rVV10 single point of a slab in our DFT code, 3 runs (80 to 176 atoms): 24 to 376 s each on 16 vCPUs (AMD EPYC, Intel Xeon).", "HSE06 band edges of PbSe, at listed points and over the zone, in our DFT code (2 atoms): 9 s on 16 vCPUs (Intel Xeon).", "HSE06 band edges of PbSe over the zone, without and with spin–orbit coupling, each started from r²SCAN, in our DFT code (2 atoms): 41 s on 16 vCPUs (Intel Xeon).", "HSE06 band edges of Ag₂BaSnS₄, at listed points and over the zone, in our DFT code (8 atoms): 16 s on 16 vCPUs (AMD EPYC)."]}